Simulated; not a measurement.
{"formula": "LuY15O24", "space_group": "C2", "property": "lattice thermal conductivity", "of": {"temperature_K": 300}, "method": {"name": "the phonons' Boltzmann equation with three-phonon, four-phonon and isotope scattering, and wave-like tunnelling between branches, on forces from r²SCAN", "program": "The DFT code, phono3py 4.13 and FourPhonon 1.3, with our own scripts for the force constants", "known_error": "In our test of r²SCAN near 300 K on 44 crystals that are bonded in three dimensions, it lay typically 13% above single crystals' measured values and 50% above polycrystals', and one in ten was off by a factor of 2."}, "notes": ["Lu and Y are ordered here on sites with like surroundings, over which a real sample may mix them at random. The conductivity is the ordered model's. Scattering by disorder is left out, so the disordered alloy's may be several times lower, above all where it mixes unlike masses.", "The conductivity is a mean over directions, for the perfect lattice as it is at 0 K, whether or not that survives to this temperature.", "The force constants were fitted to the forces in 142 randomly displaced supercells, with Born charges found by perturbation theory with r²SCAN.", "The strongest bonds set the cubic forces' share, which says little of a loosely held atom.", "The carriers' medians are weighted by the heat that each mode carries, and that of the free path needn't be the product of the other two. These medians follow whichever modes still carry the heat, so more scattering can raise them.", "Branches are counted from the lowest at each wavevector.", "The phonons' mesh has 150 wavevectors, and a listed mode's share of the heat is that of all its equivalent wavevectors together. The modes nearest Γ also stand for the longer waves that the mesh misses, so their shares, and those of the lowest frequencies, depend on the mesh.", "Tunnelling between branches is in the conductivity, and is left out of the shares of the heat and of the medians.", "An element's sites are numbered in the order in which the structure lists them.", "Wavevectors q are in the reciprocal axes of the conventional cell.", "The remaining notes are on the crystal's structure and ground state.", "The gap in r²SCAN is typically 20 to 30% too narrow, by our tests."], "values": {"conductivity_W_per_m_K": 11, "conductivity_by_axis_W_per_m_K": {"a": 10, "b": 11, "c": 11}, "principal_conductivities_W_per_m_K": [10, 11, 12], "isotopically_pure_conductivity_W_per_m_K": 11, "conductivity_in_100_nm_grains_W_per_m_K": 5.3, "conductivity_by_axis_within_one_100_nm_grain_W_per_m_K": {"a": 5.0, "b": 5.3, "c": 5.2}, "frequency_below_which_heat_is_carried_in_100_nm_grains_cm-1": {"50%": 74, "90%": 183}, "percent_of_heat_by_the_lowest_three_branches_in_100_nm_grains": 62, "lattice_thermal_diffusivity_mm2_per_s": 4.9, "isochoric_heat_capacity_MJ_per_m3_K": 2.25, "heat_carriers": {"median_free_path_nm": 140, "median_speed_km_per_s": 3.3, "median_lifetime_ps": 30, "percent_of_heat_capacity_that_carries_half_the_heat": 0.48}, "frequency_below_which_heat_is_carried_cm-1": {"50%": 59, "90%": 123}, "percent_of_heat_by_frequency_cm-1": {"0 to 40": 24, "40 to 60": 28, "60 to 80": 23, "80 to 100": 10, "100 to 120": 4, "120 to 140": 3, "140 to 160": 1, "160 to 180": 2, "over 180": 5}, "percent_of_heat_by_branch": {"1": 30, "2": 24, "3": 27, "4": 2, "5": 2, "6": 1, "7 to 120": 14}, "modes_that_carry_the_most_heat": [{"branch": 3, "at": "q = (0, 1/5, 0)", "equivalent_wavevectors": 2, "frequency_cm-1": 41, "speed_km_per_s": 6.4, "lifetime_ps": 85, "percent_of_heat": 4.4}, {"branch": 3, "at": "q = (1/3, 0, −1/5)", "equivalent_wavevectors": 2, "frequency_cm-1": 51, "speed_km_per_s": 6.5, "lifetime_ps": 49, "percent_of_heat": 3.4}, {"branch": 3, "at": "q = (1/3, 1/5, −1/5)", "equivalent_wavevectors": 4, "frequency_cm-1": 66, "speed_km_per_s": 6.5, "lifetime_ps": 28, "percent_of_heat": 3.0}, {"branch": 3, "at": "q = (1/3, 0, 0)", "equivalent_wavevectors": 2, "frequency_cm-1": 68, "speed_km_per_s": 6.2, "lifetime_ps": 42, "percent_of_heat": 2.8}, {"branch": 3, "at": "q = (0, 1/5, 1/5)", "equivalent_wavevectors": 4, "frequency_cm-1": 74, "speed_km_per_s": 6.4, "lifetime_ps": 22, "percent_of_heat": 2.7}, {"branch": 1, "at": "q = (1/3, 0, −1/5)", "equivalent_wavevectors": 2, "frequency_cm-1": 25, "speed_km_per_s": 3.3, "lifetime_ps": 150, "percent_of_heat": 2.7}, {"branch": 1, "at": "q = (0, 0, 1/5)", "equivalent_wavevectors": 2, "frequency_cm-1": 29, "speed_km_per_s": 3.2, "lifetime_ps": 130, "percent_of_heat": 2.7}, {"branch": 3, "at": "q = (0, 0, 1/5)", "equivalent_wavevectors": 2, "frequency_cm-1": 59, "speed_km_per_s": 6.4, "lifetime_ps": 33, "percent_of_heat": 2.7}], "heat_capacity_weighted_anharmonic_linewidth_percent_of_frequency": 1.3, "cubic_forces_at_classical_thermal_displacements_percent_of_harmonic": 14, "four_phonon_percent_of_heat_carrying_phonons_scattering": 2, "tunnelling_percent_of_conductivity": 6}, "structure": {"cell": {"a": 14.973, "b": 10.594, "c": 10.593, "beta": 134.95}, "sites": [["Lu", "2a", 0, 0.0005, 0], ["Y", "2a", 0, 0.4996, 0], ["Y", "2b", 0, 0.4345, 0.5], ["Y", "2b", 0, 0.9348, 0.5], ["Y", "4c", 0.0001, 0.2166, 0.2495], ["Y", "4c", 0.0008, 0.7181, 0.25], ["Y", "4c", 0.2169, 0.9677, 0.9676], ["Y", "4c", 0.218, 0.467, 0.4684], ["Y", "4c", 0.2496, 0.2166, 0.2816], ["Y", "4c", 0.2494, 0.7179, 0.2168], ["O", "4c", 0.0964, 0.8492, 0.9893], ["O", "4c", 0.0985, 0.0874, 0.7078], ["O", "4c", 0.0985, 0.3469, 0.2077], ["O", "4c", 0.0985, 0.5874, 0.4892], ["O", "4c", 0.1284, 0.0741, 0.2777], ["O", "4c", 0.1302, 0.358, 0.7821], ["O", "4c", 0.1298, 0.5773, 0.9779], ["O", "4c", 0.1301, 0.858, 0.479], ["O", "4c", 0.139, 0.1182, 0.0201], ["O", "4c", 0.1407, 0.315, 0.5203], ["O", "4c", 0.1413, 0.6185, 0.2615], ["O", "4c", 0.1411, 0.8153, 0.7622]], "relaxed_in": "r²SCAN", "starting_structure": "a guess, made by putting other elements into another crystal's structure, and relaxing or resizing it with learned potentials"}, "ground_state": {"method": "r²SCAN", "program": "dft", "energy_above_hull_meV_per_atom": 1, "magnetic_order": "none"}, "notes_on_the_results": {"notes": ["The direction of the lowest principal value lies 5° from a.", "The conductivity would be 2% higher without four-phonon scattering, and unchanged in the relaxation-time approximation.", "Our own correction for the longest sound waves, which phono3py's mesh samples poorly, gives 18% of the conductivity.", "The grains' walls are taken to scatter every phonon. The conductivity in grains includes 0.67 W/(m K) of tunnelling, which was calculated again with the walls' scattering added to the modes' widths. The values by axis within one grain include tunnelling.", "Tunnelling isn't calculated again for the mean values without four-phonon scattering and with one isotope of each element, but is held at 0.66 W/(m K).", "By the fitted force constants, the lowest optical mode at Γ is 108 cm⁻¹, with 75% of its kinetic energy on Y (29% on Y4 and 27% on Y5) and 18% on Lu; and the lowest mode of the waves that double the cell, at q = (1/2, 1/2, 1/2), is 67 cm⁻¹, with 61% of its kinetic energy on Y (10% on Y8), 24% on Lu and 15% on O. A mode can be low because its atoms are heavy, so these shares needn't show which atom is held most loosely.", "A separate calculation of its harmonic spectrum, by frozen waves, found no imaginary mode at its own wavevectors."]}, "run_times": {"this_property": ["Drawing of randomly displaced supercells: 9 s on 4 vCPUs (AMD EPYC).", "r²SCAN single point, 146 runs: from 11 s (120 atoms, 2 k-points) to 95 s (200 atoms, 4 k-points) on 16 vCPUs, summing to 73 min.", "r²SCAN DFPT permittivity and Born charges with their ground state (40 atoms, 24 k-points, further k-points of its own for the field's response): 41 s on 16 vCPUs (AMD EPYC).", "phono3py and FourPhonon, phonon Boltzmann transport with three-phonon scattering and randomly sampled four-phonon processes, after a fit of force constants to given forces (40 atoms, 150 three-phonon q-points): 54 min on 16 vCPUs (AMD EPYC).", "Together these used 34 vCPU-hours."]}}